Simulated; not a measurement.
{"property": "nucleation of a metal on a surface: a small cluster, flat against heaped", "metal": "Ta", "atoms": 6, "substrate": "bare monoclinic HfO₂(-111)", "series": ["Ta clusters on bare monoclinic HfO₂(-111), by the number of atoms", "Clusters of 6 atoms on bare monoclinic HfO₂(-111), by the metal", "Clusters of 6 Ta atoms, by the substrate"], "slab": "The slab was cut from the bulk crystal, with 3 trilayers, of which the lowest is held. Its back is bare and relaxed. Its cell has 108 atoms.", "method": "Plane-wave PAW DFT, with a dipole correction, a 2×2 k-mesh and 0.03 eV of Gaussian smearing, from which the energies are extrapolated to none. r²SCAN+rVV10 (cutoff 570 eV) chose the structures. PBEsol (510 eV) and rev-vdW-DF2 (510 eV) relaxed those again wherever they give a value, with no wider search. All are on r²SCAN+rVV10's lattice. HSE06+D3(BJ) (510 eV) gives single points on r²SCAN+rVV10's structures. In the DFT code each final energy had a search for lower electronic states with collinear spins, which doesn't try every magnetic order. There is no spin–orbit, zero-point or thermal term, and no vibrations were calculated. The free atom is in each method's lowest state, which needn't be the real atom's.", "search": "The learned potentials PET-MAD-S v1.6.0 and PET-OMat-S v1.0.0 (with D3) and a third one relaxed 550 random, grown and altered starts, and any that split or came within 4.3 Å of its periodic image was dropped. r²SCAN+rVV10 at 450 eV on a 1×1 k-mesh shifted off Γ began to relax 26 of their low structures, and went on with 7, of which 4 had the full settings. A potential also chose some of the relaxations' steps, but every structure here ends on DFT's own forces (at most 0.06 eV/Å, or 0.08 in the other relaxed methods).", "definitions": "A cluster is heaped if an atom sits on top of others, or stands over 1.2 Å above one and clearly further from the slab, so an upright one counts. Any other is called flat, and can be tilted, puckered or even three-dimensional. Either may be a saddle. One under which a bond of the slab has parted counts apart, as reacted. Reactions, alloying and defects weren't searched for. But for their difference, the energies are of the lower of flat and heaped, and a positive binding is a gain.", "known_errors": "This method missed our own marks against measurements. In r²SCAN+rVV10, dimers' binding on metals had a median error of 47% (0.09 eV; always guessing the measured median gives 34%), too strong in 6 of 14, with the right sign in 10 of 11 changes over 0.1 eV. Lone atoms' binding, nearly all on metals, had a median error of 26% (0.53 eV; always guessing the measured median gives 15%), too strong in 21 of 26, with the right sign in 48 of 62 changes over 0.1 eV. Whether the flat cluster of six is the lower gave the observed wetting in 50 of 59 pairs, and wrongly said 'wets' in 9 and 'does not wet' in 0, while guessing that metals alone are wetted gets 50. No nitride, silica or passivated face was among these. A search of twice the effort from another seed, on 25 random pairs of this sort, ended over 0.1 eV lower for 8 of 129 structures and as much higher for 1 (by at most 1.2 eV, or 11% of that one's binding against free atoms). It found 6 forms that the first hadn't, and missed 3. With a denser mesh (and a metal one layer thicker) or a wider sheet, the binding per atom of 12 clusters of four against free atoms moved by at most 0.09 eV (2%). Heaped less flat moved by at most 0.11 eV (10% of its mean size), but for one case whose new search missed the lowest heap, by 2.0 eV.", "doubts": ["Some of these results are doubtful; see the notes after them."], "note": "Its flat form's atoms differ in height by 0.9 Å, so that form isn't a level layer.", "energies_eV": {"heaped less flat, for the whole cluster (positive if flat is lower)": {"r²SCAN+rVV10": -1.37, "PBEsol": -1.58, "rev-vdW-DF2": -1.22, "HSE06+D3(BJ)": -1.49}, "binding per atom, against lone adatoms": {"r²SCAN+rVV10": 2.49, "PBEsol": 2.74, "rev-vdW-DF2": 2.57, "HSE06+D3(BJ)": 2.56}, "binding of the last atom, against a lone adatom": {"r²SCAN+rVV10": 2.82, "PBEsol": 3.17, "rev-vdW-DF2": 2.67}, "energy per atom over the bulk metal": {"r²SCAN+rVV10": 2.24, "PBEsol": 2.21, "rev-vdW-DF2": 2.16}, "binding per atom, against free atoms": {"r²SCAN+rVV10": 6.06, "PBEsol": 6.72, "rev-vdW-DF2": 6.1, "HSE06+D3(BJ)": 5.93}, "binding against two clusters, of 4 and 2 atoms": {"r²SCAN+rVV10": 3.65, "PBEsol": 4.12, "rev-vdW-DF2": 3.75, "HSE06+D3(BJ)": 3.87}, "binding against two clusters, of 3 and 3 atoms": {"r²SCAN+rVV10": 2.98, "PBEsol": 3.13, "rev-vdW-DF2": 2.82}}, "agreement_on_the_sign": {"heaped less flat, for the whole cluster (positive if flat is lower)": "all 4 methods agree", "binding per atom, against lone adatoms": "all 4 methods agree"}, "reacted_over_the_lowest_intact_in_r²SCAN+rVV10_eV": 0.01, "structures_in_r²SCAN+rVV10": {"surface_cell_ang": [[11.87, 0.0], [-4.94, 11.03]], "flat": {"shape": "three-dimensional", "raised_atoms": 0, "distances_between_neighbours_ang": [2.48, 2.57, 2.63, 2.68, 2.71, 2.72, 2.74, 2.81, 2.85], "each_atom's_nearest_in_the_slab_ang": ["O 2.16", "O 2.06", "O 2.09", "O 2.01", "O 2.08, O 2.35", "O 2.19"], "heights_over_the_clean_slab's_highest_atom_but_H_ang": [0.99, 1.18, 1.47, 1.9, 0.95, 1.52], "largest_move_of_a_slab_atom_but_H_ang": 0.34, "bader_charge_e": 1.62, "atoms'_Hirshfeld_moments_muB": [-0.1, 0.6, 0.6, 0.9, 0.3, -0.3], "moment_of_the_cell_muB": 2.0, "highest_filled_and_lowest_empty_level_on_the_mesh_from_the_vacuum_eV": [-3.96, -3.39], "binding_within_the_cluster_lifted_off_and_frozen_eV": 22.01, "binding_of_that_frozen_cluster_to_the_slab_eV": 12.98, "distance_to_its_periodic_image_ang": 5.2, "atoms_from_its_middle_ang": ["Ta -1.11 0.97 -0.35", "Ta 1.09 -0.78 -0.15", "Ta 1.41 1.87 0.14", "Ta 3.38 0.28 0.56", "Ta -1.40 -1.86 -0.39", "Ta -3.37 -0.48 0.18"], "nearest_slab_atoms_ang": ["O 4.36 -0.04 -1.16", "O 1.82 -1.16 -2.04", "O -1.75 -3.70 -1.30", "O 1.75 2.93 -1.63", "O -1.39 1.13 -2.48", "O -4.57 -0.99 -1.58", "O -2.12 -1.37 -2.57", "O -1.31 3.45 -1.25", "Hf -3.41 0.65 -2.43", "Hf -0.19 -0.69 -2.77", "Hf 2.78 0.90 -2.26", "Hf -3.46 -2.88 -2.20", "Hf -0.10 2.79 -2.74"]}, "heaped": {"shape": "three-dimensional", "raised_atoms": 1, "distances_between_neighbours_ang": [2.54, 2.59, 2.59, 2.6, 2.67, 2.73, 2.74, 2.79, 2.81, 2.86], "each_atom's_nearest_in_the_slab_ang": ["O 2.17, O 2.41", "Hf 3.45", "O 2.21, O 2.43", "O 2.09", "O 2.09, O 2.19", "O 2.14, O 2.20"], "heights_over_the_clean_slab's_highest_atom_but_H_ang": [0.98, 2.37, 1.05, 1.23, 0.91, 0.86], "largest_move_of_a_slab_atom_but_H_ang": 0.72, "bader_charge_e": 1.78, "atoms'_Hirshfeld_moments_muB": [-0.5, 0.0, 0.5, -0.4, 0.1, 0.4], "moment_of_the_cell_muB": 0.0, "highest_filled_and_lowest_empty_level_on_the_mesh_from_the_vacuum_eV": [-3.81, -3.21], "binding_within_the_cluster_lifted_off_and_frozen_eV": 23.68, "binding_of_that_frozen_cluster_to_the_slab_eV": 12.68, "distance_to_its_periodic_image_ang": 7.6, "atoms_from_its_middle_ang": ["Ta -2.04 -0.89 -0.26", "Ta -0.02 -0.06 1.14", "Ta 0.09 -2.37 -0.19", "Ta 1.12 1.97 0.00", "Ta 2.25 -0.50 -0.32", "Ta -1.39 1.84 -0.37"], "nearest_slab_atoms_ang": ["O 2.00 -0.62 -2.39", "O 1.68 3.34 -1.49", "O -1.40 3.85 -1.12", "O -2.26 -0.84 -2.41", "O 4.13 0.22 -1.19", "O -1.53 1.65 -2.56", "O -1.75 -3.11 -1.16", "O 0.90 -4.23 -1.53", "Hf 2.80 1.40 -2.36", "Hf -0.19 -0.17 -2.30", "Hf -3.56 -2.46 -2.16", "O 0.14 -2.24 -3.13", "O -4.67 -0.62 -1.66", "Hf -0.16 3.22 -2.74", "Hf 2.20 -2.73 -2.34", "Hf -3.48 0.96 -2.36", "O -4.05 3.11 -1.74", "Hf -0.83 -4.12 -2.77", "O 4.25 -2.19 -2.32"]}, "reacted": {"shape": "three-dimensional", "distances_between_neighbours_ang": [2.5, 2.54, 2.56, 2.59, 2.61, 2.68, 2.69, 2.82, 2.9, 2.91, 3.2, 3.48], "each_atom's_nearest_in_the_slab_ang": ["O 2.13, O 2.24", "O 2.08", "O 2.13", "O 2.10, O 2.17", "O 2.29", "Hf 4.30"], "heights_over_the_clean_slab's_highest_atom_but_H_ang": [0.71, 1.55, 1.57, 0.9, 1.37, 2.98], "slab_bonds_parted": {"Hf–O": 1}, "largest_move_of_a_slab_atom_but_H_ang": 0.98, "bader_charge_e": 1.53, "atoms'_Hirshfeld_moments_muB": [-0.1, -0.2, 0.5, 0.1, 1.0, 0.4], "moment_of_the_cell_muB": 2.0, "highest_filled_and_lowest_empty_level_on_the_mesh_from_the_vacuum_eV": [-3.54, -3.05], "distance_to_its_periodic_image_ang": 7.5, "atoms_from_its_middle_ang": ["Ta 0.70 1.32 -0.80", "Ta -1.67 1.77 0.04", "Ta -1.92 -0.80 0.05", "Ta 0.31 -1.84 -0.62", "Ta 2.43 -0.62 -0.15", "Ta 0.15 0.17 1.47"], "nearest_slab_atoms_ang": ["O -2.31 3.13 -1.40", "O 0.23 -3.77 -1.46", "O 0.81 3.33 -1.52", "O -2.70 -1.34 -1.86", "O -0.14 -1.54 -2.72", "O 0.57 1.05 -3.03", "O 3.77 -1.22 -1.90", "Hf 1.82 -0.72 -2.90", "Hf -1.29 0.19 -2.58", "Hf -1.57 -3.16 -2.42", "Hf 1.95 2.66 -3.12"]}}, "states_in_HSE06+D3(BJ)": {"flat": {"moment_of_the_cell_muB": 2.0, "highest_filled_and_lowest_empty_level_on_the_mesh_from_the_vacuum_eV": [-4.04, -3.1]}, "heaped": {"moment_of_the_cell_muB": 0.0, "highest_filled_and_lowest_empty_level_on_the_mesh_from_the_vacuum_eV": [-3.85, -2.95]}, "clean slab": {"band_edges_from_the_vacuum_on_a_2x2_mesh_through_Gamma_eV": [-7.52, -1.91]}, "D3's_part_of_heaped_less_flat_which_can_jump_with_coordination_eV": -0.14}, "lone_adatom": {"binding_against_the_free_atom_eV": {"r²SCAN+rVV10": 3.57, "PBEsol": 3.98, "rev-vdW-DF2": 3.53, "HSE06+D3(BJ)": 3.37}, "in_r²SCAN+rVV10": {"each_atom's_nearest_in_the_slab_ang": ["O 1.93, O 2.16"], "heights_over_the_clean_slab's_highest_atom_but_H_ang": [0.68], "largest_move_of_a_slab_atom_but_H_ang": 0.35, "bader_charge_e": 0.54, "atoms'_Hirshfeld_moments_muB": [0.8], "moment_of_the_cell_muB": 1.0, "highest_filled_and_lowest_empty_level_on_the_mesh_from_the_vacuum_eV": [-4.09, -2.88]}}, "free_atom's_unpaired_electrons": {"r²SCAN+rVV10": 3.0, "PBEsol": 3.0, "rev-vdW-DF2": 3.0, "HSE06+D3(BJ)": 3.0}, "bulk_metal_cohesive_energy_eV": {"r²SCAN+rVV10": 8.3, "PBEsol": 8.93, "rev-vdW-DF2": 8.26}, "clean_slab_in_r²SCAN+rVV10": {"band_edges_from_the_vacuum_on_a_2x2_mesh_through_Gamma_eV": [-6.84, -2.35]}, "other_runs": "Those of the lone adatom, the clean slab and the other references are in this pair's record of two atoms, and each smaller cluster's in its own.", "notes_on_the_results": {"doubts": ["With 1 and 2 Ta a reacted structure lies lower in r²SCAN+rVV10, so the intact ones that the energies use are only metastable.", "The program questioned the state or energy of the flat cluster in r²SCAN+rVV10 (unconfirmed_state)."]}, "run_times": ["relaxations with a learned potential, and not DFT, 5 runs (114 atoms): 1 to 37 s each on one shared H100.", "search for a cluster's structures on the learned potential PET-MAD-S v1.6.0 (114 atoms): 835 s on 8 vCPUs (Intel Xeon).", "search for a cluster's structures on the learned potential PET-OMat-S v1.0.0 (114 atoms): 605 s on 8 vCPUs (Intel Xeon).", "r²SCAN+rVV10 points of a first look at a cluster, in the DFT code, 14 runs (114 atoms): 484 to 1,621 s each on 8 vCPUs (AMD EPYC, Intel Xeon).", "r²SCAN+rVV10 points of a first look at a cluster (first steps chosen on PET-MAD-S v1.6.0, corrected to them), in the DFT code, 8 runs (114 atoms): 564 to 2,588 s each on 8 vCPUs (AMD EPYC, Intel Xeon).", "r²SCAN+rVV10 points of a first look at a cluster (first steps chosen on PET-OMat-S v1.0.0, corrected to them), in the DFT code, 4 runs (114 atoms): 704 to 1,212 s each on 8 vCPUs (AMD EPYC, Intel Xeon).", "r²SCAN+rVV10 points that relax a cluster (first steps chosen on PET-OMat-S v1.0.0, corrected to them), in the DFT code (114 atoms): 1,005 s on 8 vCPUs (Intel Xeon).", "r²SCAN+rVV10 points that relax a cluster (first steps chosen on PET-MAD-S v1.6.0, corrected to them), in the DFT code, 4 runs (114 atoms): 394 to 1,221 s each on 8 vCPUs (AMD EPYC, Intel Xeon).", "r²SCAN+rVV10 points that relax a cluster, in the DFT code, 2 runs (114 atoms): 602 to 682 s each on 8 vCPUs (Intel Xeon).", "r²SCAN+rVV10 points that relax a cluster, with the search for lower states (first steps chosen on PET-OMat-S v1.0.0, corrected to them), in the DFT code (114 atoms): 3,136 s on 16 vCPUs (AMD EPYC).", "r²SCAN+rVV10 points that relax a cluster, with the search for lower states, in the DFT code, 2 runs (114 atoms): 2,217 to 4,028 s each on 16 vCPUs (AMD EPYC, AMD EPYC 9755).", "r²SCAN+rVV10 points that relax a cluster, with the search for lower states (first steps chosen on PET-MAD-S v1.6.0, corrected to them), in the DFT code (114 atoms): 4,109 s on 16 vCPUs (Intel Xeon).", "PBEsol points that relax a cluster, with the search for lower states (first steps chosen on PET-OMat-S v1.0.0, corrected to them), in the DFT code (114 atoms): 1,592 s on 16 vCPUs (Intel Xeon).", "rev-vdW-DF2 points that relax a cluster, with the search for lower states (first steps chosen on PET-OMat-S v1.0.0, corrected to them), in the DFT code (114 atoms): 1,525 s on 16 vCPUs (Intel Xeon 6975P-C).", "HSE06+D3(BJ) single point, with no result as it ran out of memory, 2 runs: 13,019 to 19,768 s each on 32 vCPUs (Intel Xeon).", "HSE06+D3(BJ) single point of a cluster on its slab, with the search for lower states, in the DFT code, 2 runs (114 atoms): 215 to 346 s each on one H100.", "r²SCAN+rVV10 single points of a cluster lifted off its slab, with the search for lower states, in the DFT code, 2 runs (6 atoms): 758 to 1,019 s each on 8 vCPUs (AMD EPYC 9755).", "PBEsol points that relax a cluster, with the search for lower states, in the DFT code (114 atoms): 2,607 s on 16 vCPUs (Intel Xeon).", "rev-vdW-DF2 points that relax a cluster, with the search for lower states, in the DFT code (114 atoms): 951 s on 16 vCPUs (AMD EPYC)."]}